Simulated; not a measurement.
{"formula": "Ba3In2Al3", "space_group": "P6_3/mmc", "property": "orbital make-up of the electronic states", "method": {"name": "r²SCAN, with Löwdin's projections of the states", "program": "our DFT code", "known_error": "In our tests on 61 crystals, our DFT code and VASP agreed within 0.05 eV on a centre and 1 point on a share nine times in ten, but another choice of orbitals often changes a share by 10 to 60% of itself, and typically moves a centre by 0.1 eV, or by 0.3 for an early metal's d and 0.7 for a metal's p."}, "notes": ["Our DFT code projects the states on free atoms' orbitals, made orthogonal by Löwdin's method, and our own script averages over energy, so counts and shares are approximate.", "A shell's centre is the mean energy of the middle 80% of its filled states, over all its element's atoms, and its marks are the means around their 10% and 90% points. Its count includes its share of the bonds, so a formally empty shell has one too.", "Energies are from the Fermi level, and states are counted down to −17 eV. A shell may have gaps between its marks, so its centre is a mean and needn't be a level. Weight in a distant band can pull a mark far out, and the centre too.", "Densities of states are of both spins, and are converged to about 5%, except beside narrow peaks and in dips. Those at the Fermi level are averaged over about 0.1 eV, so beside a steep edge they take in its tail.", "The rest of the states lies in shells that aren't named, such as most elements' outer s, or in no orbital, as between the atoms. Most metals' empty p shells aren't projected on, so their neighbours' counts and shares take in part of that weight.", "The empty d shell of Ba is projected on for the shares, and not for the counts.", "The d shell of Ba is wide enough to take in part of the neighbours' states, so its weight at the Fermi level can be too high.", "These states are calculated without spin–orbit coupling, which would split Ba 5p and In 5p."], "values": {"filled_shells": {"Ba 5p": {"electrons_per_atom": 5.9, "centre_eV": -14.07, "lower_mark_eV": -14.8, "upper_mark_eV": -13.5}, "In 5s": {"electrons_per_atom": 1.4, "centre_eV": -5.09, "lower_mark_eV": -7.5, "upper_mark_eV": -2.5}, "In 5p": {"electrons_per_atom": 2.8, "centre_eV": -1.67, "lower_mark_eV": -5.9, "upper_mark_eV": -0.3}, "Al 3p": {"electrons_per_atom": 2.5, "centre_eV": -2.36, "lower_mark_eV": -6.9, "upper_mark_eV": -0.5}}, "states_at_the_fermi_level_per_eV_per_atom": 0.41, "mean_states_per_eV_per_atom_in_ranges_from_the_fermi_level": {"−1.5 to 0 eV": 0.63, "−0.3 to 0 eV": 0.55, "0 to 0.3 eV": 0.32, "0 to 1.5 eV": 0.49}, "shares_at_the_fermi_level_percent": {"Ba 5d": 37, "In 5p": 29, "Al 3p": 24, "In 5s": 2, "the rest": 8}, "states_at_the_fermi_level_per_eV_per_atom_of_its_element": {"Ba 5d": 0.4, "In 5s": 0.025, "In 5p": 0.47, "Al 3p": 0.26}}, "structure": {"cell": {"a": 6.153, "c": 15.094}, "sites": [["Ba", "2a", 0, 0, 0], ["Ba", "4f", "1/3", "2/3", 0.1288], ["In", "4f", "1/3", "2/3", 0.6104], ["Al", "6h", 0.8495, 0.699, 0.25]], "relaxed_in": "r²SCAN", "starting_structure": "a guess, made by putting other elements into another crystal's structure, and relaxing or resizing it with learned potentials"}, "ground_state": {"method": "r²SCAN", "program": "our DFT code", "energy_above_hull_meV_per_atom": 5, "magnetic_order": "none"}, "notes_on_the_results": {"notes": ["Within 1.5 eV of the Fermi level the density of states, per eV and atom and averaged over about 0.1 eV, is highest (0.84) at −0.80 eV. It stays above half of that from −1.43 to −0.03 eV. Within 1.5 eV of the Fermi level it is lowest (0.23) at +0.30 eV."]}, "run_times": {"this_property": ["Our DFT code, r²SCAN single point with density of states, 2 runs (16 atoms, 147 k-points, 845-point k-mesh for the density of states): 25 to 26 s each on 16 vCPUs (AMD EPYC).", "Of these, the runs added for the analysis of the shells (methods run: r²SCAN) used 6.7 vCPU-minutes.", "Of these, the runs added for the analysis of the Fermi level (methods run: r²SCAN) used 6.9 vCPU-minutes.", "A calculation may also rest on runs that weren't added for it."]}}